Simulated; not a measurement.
{"formula": "Fr2Ga3", "space_group": "I4/mmm", "property": "band gap", "method": {"name": "HSE06, without phonons or spin–orbit coupling, but for the values that name the coupling", "program": "dft", "known_error": "In our tests on 27 semiconductors to which it gave under 1 eV, HSE06 missed the measured gap by 0.2 eV on average."}, "notes": ["HSE06's band edges were sought on its k-mesh, at points where the ground state's bands lie at or near their edges, and where its own levels pointed to a narrower gap. So a place that symmetry doesn't fix is usually taken from those bands, and is only rough.", "The change that spin–orbit coupling makes to the gap is from HSE06 made self-consistent with it.", "Coordinates of k are in the reciprocal axes of the conventional cell.", "The remaining notes are on the crystal's structure and ground state.", "Nearly all the compounds of Fr from which the hull is built are copies of like elements' compounds, so a missing competing phase is likelier than usual."], "structure": {"cell": {"a": 6.247, "c": 17.586}, "sites": [["Fr", "4d", 0, 0.5, 0.25], ["Fr", "4e", 0, 0, 0.3919], ["Ga", "4e", 0, 0, 0.1163], ["Ga", "8i", 0.2914, 0, 0]], "relaxed_in": "r²SCAN", "starting_structure": "a guess, made by putting other elements into another crystal's structure, with its cell estimated from like compounds, by learned potentials and a fit to DFT's volumes"}, "values": {"band_gap_eV": 0.19, "gap_type": "indirect", "valence_top_at": "zone-boundary point k = (0.5, 0.5, 0)", "conduction_bottom_at": "Γ", "least_direct_gap_eV": 0.36, "least_direct_gap_at": "near k = (0.55, 0.45, 0)", "band_gap_with_spin_orbit_eV": 0.19, "least_direct_gap_with_spin_orbit_eV": 0.35}, "ground_state": {"method": "r²SCAN", "program": "dft", "energy_above_hull_meV_per_atom": 10, "band_gap_eV": 0.1, "band_gap_with_spin_orbit_eV": 0.1, "magnetic_order": "none"}, "notes_on_the_results": {"notes": ["The coupling changes the ground state's gap by at most a third, and on average narrows its direct gaps by under a third of the least one, so the bands are taken not to be inverted by it."]}, "run_times": {"this_property": ["HSE06 single point with band energies, 6 runs (10 atoms): from 14 s (3×3×3 k-mesh, bands at 3 k-points) to 26 s (32 k-points, bands at 9 k-points) on 32 vCPUs (Intel Xeon), summing to 2.1 min.", "HSE06+SOC single point with band energies, 3 runs (10 atoms, 3×3×3 k-mesh): from 91 min (bands at 3 k-points) to 3.2 h (bands at 10 k-points) on 16 vCPUs (Intel Xeon), summing to 7.5 h.", "Together these used 121 vCPU-hours."]}}